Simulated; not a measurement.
{"series": "Diffusion of La along interfaces of Cu (fcc)", "what_changes": "the liner or cap", "about": "These values are gathered from the members' own records, and the series may have further members that aren't given here. A pair of members is compared in the methods that have both. The methods disagree on it if two put it in opposite orders, each by more than any stated margin, and it's otherwise too close to tell if one is within that margin. Signs are counted likewise. A percentage is null where the mean size is within the margin. Agreement between methods doesn't show that they're right.", "quantities": [{"quantity": "activation energy in the easiest direction, in eV", "methods_and_checks": ["r²SCAN forms and saddles in the DFT code, from a learned potential's search, with the other methods as single points on those structures, scaled to their own lattices. They're at 0 K, with one defect in a small periodic cell. Each activation energy counts from the lowest state in its own cell, so an interface that binds the mover can have a higher one than the crystal and still carry more. H, B, C, N and O were made to travel only as interstitials. Guests weren't tried inside the liner or cap. This sort missed its lab check, of activation energies along wires' interfaces. Differences between liners or caps were off by 0.39 eV, or 128% of their measured size. Real liners and caps are often amorphous, and ours are crystals."], "members": [{"member": "coincidence interface of Cu(111) with N-terminated TiN(111)", "note": "For La on a site, at the interface: in its lowest form the two sides have sheared by 0.5 Å, which one defect couldn't do to a wide interface, so its energy depends on the cell's coverage. For La in place of Cu, with one Cu vacancy, at the interface: in this narrow cell it can travel through its periodic image, by a closed row of displaced atoms or by leaving a part of itself behind, which is no lone defect's route. Such forms, and the hops whose proposed paths do so, were set aside. For La in place of Cu, with one Cu vacancy, at the interface: its highest hop along [-101] moves 8 atoms at once, by 13.2 Å in all, in a cell only 8.8 Å wide, so its barrier may depend on that width.", "r²SCAN": 1.41, "PBEsol": 1.43, "RPBE": 1.26}, {"member": "coincidence interface of Cu(111) with Ru(0001)", "note": "This cell has three times the area of our usual one for this interface, in which a defect can join its own image, so other movers' values in that one aren't strictly comparable.", "r²SCAN": 2.14, "PBEsol": 2.17, "RPBE": 1.83}, {"member": "coincidence interface of Cu(111) with Si-terminated 3C-SiC(111)", "note": "For La in place of Cu, with one Cu vacancy, at the interface: in this narrow cell it can travel through its periodic image, by a closed row of displaced atoms or by leaving a part of itself behind, which is no lone defect's route. Such forms, and the hops whose proposed paths do so, were set aside. ", "r²SCAN": 1.49, "PBEsol": 1.45, "RPBE": 1.28}, {"member": "coincidence interface of Cu(111) with Ti-terminated TiN(111)", "note": "For La in place of Cu, with one Cu vacancy, at the interface: its highest hop along [-101] moves 9 atoms at once, by 10.9 Å in all, in a cell only 8.8 Å wide, so its barrier may depend on that width. For La as an interstitial, or on a site beside an interstitial Cu atom, at the interface: in this narrow cell its displaced atoms can form a row that closes on its own image, which is no lone defect. Such forms were set aside, with the hops whose proposed paths pass them, though one such form lies 1.92 eV lower in r²SCAN, at the relaxations' settings. ", "r²SCAN": 1.29, "PBEsol": 1.23, "RPBE": 1.06}, {"member": "coincidence interface of Cu(111) with bcc Ta(110)", "r²SCAN": 3.16, "PBEsol": 3.17, "RPBE": 2.75}, {"member": "coincidence interface of Cu(111) with β-Si3N4(0001)", "note": "For La in place of Cu, with one Cu vacancy, at the interface: in this narrow cell it can travel through its periodic image, by a closed row of displaced atoms or by leaving a part of itself behind, which is no lone defect's route. Such forms, and the hops whose proposed paths do so, were set aside. For La in place of Cu, with one Cu vacancy, at the interface: at its highest point in either direction the two sides have sheared by 0.4 Å, which one defect couldn't do to a wide interface, so that barrier may depend on the cell's width.", "r²SCAN": 2.31, "PBEsol": 2.11, "RPBE": 2.09}], "agreement": {"margin": 0.05, "all methods": {"on_each_member's_sign": {"agree": 6, "disagree": 0}, "on_each_pair's_order": {"agree": 13, "disagree": 1, "too_close_to_tell": 1}}, "PBEsol against r²SCAN": {"on_each_member's_sign": {"agree": 6, "disagree": 0}, "on_each_pair's_order": {"agree": 13, "disagree": 1, "too_close_to_tell": 1}, "mean_difference": -0.04, "mean_absolute_difference_as_percent_of_the_mean_size": 3.1, "mean_absolute_difference_in_changes_between_members_as_percent_of_their_mean_size": 11.3}, "RPBE against r²SCAN": {"on_each_member's_sign": {"agree": 6, "disagree": 0}, "on_each_pair's_order": {"agree": 14, "disagree": 0, "too_close_to_tell": 1}, "mean_difference": -0.255, "mean_absolute_difference_as_percent_of_the_mean_size": 13.0, "mean_absolute_difference_in_changes_between_members_as_percent_of_their_mean_size": 12.7}}}, {"quantity": "segregation energy of the lowest state, in eV (negative where it's bound)"}, {"quantity": "activation energy in the easiest direction less the perfect crystal's, in eV", "methods_and_checks": ["r²SCAN forms and saddles in the DFT code, from a learned potential's search, with the other methods as single points on those structures, scaled to their own lattices. They're at 0 K, with one defect in a small periodic cell. Each activation energy counts from the lowest state in its own cell, so an interface that binds the mover can have a higher one than the crystal and still carry more. H, B, C, N and O were made to travel only as interstitials. Guests weren't tried inside the liner or cap. This sort missed its lab check, of activation energies along wires' interfaces. Differences between liners or caps were off by 0.39 eV, or 128% of their measured size. Real liners and caps are often amorphous, and ours are crystals."], "members": [{"member": "coincidence interface of Cu(111) with N-terminated TiN(111)", "note": "For La on a site, at the interface: in its lowest form the two sides have sheared by 0.5 Å, which one defect couldn't do to a wide interface, so its energy depends on the cell's coverage. For La in place of Cu, with one Cu vacancy, at the interface: in this narrow cell it can travel through its periodic image, by a closed row of displaced atoms or by leaving a part of itself behind, which is no lone defect's route. Such forms, and the hops whose proposed paths do so, were set aside. For La in place of Cu, with one Cu vacancy, at the interface: its highest hop along [-101] moves 8 atoms at once, by 13.2 Å in all, in a cell only 8.8 Å wide, so its barrier may depend on that width.", "r²SCAN": 0.08, "PBEsol": 0.13, "RPBE": 0.14}, {"member": "coincidence interface of Cu(111) with Ru(0001)", "note": "This cell has three times the area of our usual one for this interface, in which a defect can join its own image, so other movers' values in that one aren't strictly comparable.", "r²SCAN": 0.82, "PBEsol": 0.87, "RPBE": 0.72}, {"member": "coincidence interface of Cu(111) with Si-terminated 3C-SiC(111)", "note": "For La in place of Cu, with one Cu vacancy, at the interface: in this narrow cell it can travel through its periodic image, by a closed row of displaced atoms or by leaving a part of itself behind, which is no lone defect's route. Such forms, and the hops whose proposed paths do so, were set aside. ", "r²SCAN": 0.16, "PBEsol": 0.15, "RPBE": 0.16}, {"member": "coincidence interface of Cu(111) with Ti-terminated TiN(111)", "note": "For La in place of Cu, with one Cu vacancy, at the interface: its highest hop along [-101] moves 9 atoms at once, by 10.9 Å in all, in a cell only 8.8 Å wide, so its barrier may depend on that width. For La as an interstitial, or on a site beside an interstitial Cu atom, at the interface: in this narrow cell its displaced atoms can form a row that closes on its own image, which is no lone defect. Such forms were set aside, with the hops whose proposed paths pass them, though one such form lies 1.92 eV lower in r²SCAN, at the relaxations' settings. ", "r²SCAN": -0.03, "PBEsol": -0.07, "RPBE": -0.05}, {"member": "coincidence interface of Cu(111) with bcc Ta(110)", "r²SCAN": 1.83, "PBEsol": 1.88, "RPBE": 1.64}, {"member": "coincidence interface of Cu(111) with β-Si3N4(0001)", "note": "For La in place of Cu, with one Cu vacancy, at the interface: in this narrow cell it can travel through its periodic image, by a closed row of displaced atoms or by leaving a part of itself behind, which is no lone defect's route. Such forms, and the hops whose proposed paths do so, were set aside. For La in place of Cu, with one Cu vacancy, at the interface: at its highest point in either direction the two sides have sheared by 0.4 Å, which one defect couldn't do to a wide interface, so that barrier may depend on the cell's width.", "r²SCAN": 0.98, "PBEsol": 0.81, "RPBE": 0.97}], "agreement": {"margin": 0.05, "all methods": {"on_each_member's_sign": {"agree": 5, "disagree": 0, "too_close_to_tell": 1}, "on_each_pair's_order": {"agree": 13, "disagree": 1, "too_close_to_tell": 1}}, "PBEsol against r²SCAN": {"on_each_member's_sign": {"agree": 5, "disagree": 0, "too_close_to_tell": 1}, "on_each_pair's_order": {"agree": 13, "disagree": 1, "too_close_to_tell": 1}, "mean_difference": -0.0117, "mean_absolute_difference_as_percent_of_the_mean_size": 9.5, "mean_absolute_difference_in_changes_between_members_as_percent_of_their_mean_size": 11.3}, "RPBE against r²SCAN": {"on_each_member's_sign": {"agree": 5, "disagree": 0, "too_close_to_tell": 1}, "on_each_pair's_order": {"agree": 14, "disagree": 0, "too_close_to_tell": 1}, "mean_difference": -0.0433, "mean_absolute_difference_as_percent_of_the_mean_size": 9.7, "mean_absolute_difference_in_changes_between_members_as_percent_of_their_mean_size": 12.3}}}, {"quantity": "activation energy of that mover's dilute flux in the easiest direction less the perfect crystal's, in eV (with the segregation energy counted)", "methods_and_checks": ["r²SCAN forms and saddles in the DFT code, from a learned potential's search, with the other methods as single points on those structures, scaled to their own lattices. They're at 0 K, with one defect in a small periodic cell. Each activation energy counts from the lowest state in its own cell, so an interface that binds the mover can have a higher one than the crystal and still carry more. H, B, C, N and O were made to travel only as interstitials. Guests weren't tried inside the liner or cap. This sort missed its lab check, of activation energies along wires' interfaces. Differences between liners or caps were off by 0.39 eV, or 128% of their measured size. Real liners and caps are often amorphous, and ours are crystals."], "members": [{"member": "coincidence interface of Cu(111) with N-terminated TiN(111)", "note": "For La on a site, at the interface: in its lowest form the two sides have sheared by 0.5 Å, which one defect couldn't do to a wide interface, so its energy depends on the cell's coverage. For La in place of Cu, with one Cu vacancy, at the interface: in this narrow cell it can travel through its periodic image, by a closed row of displaced atoms or by leaving a part of itself behind, which is no lone defect's route. Such forms, and the hops whose proposed paths do so, were set aside. For La in place of Cu, with one Cu vacancy, at the interface: its highest hop along [-101] moves 8 atoms at once, by 13.2 Å in all, in a cell only 8.8 Å wide, so its barrier may depend on that width.", "r²SCAN": -2.62, "PBEsol": -2.54, "RPBE": -2.74}, {"member": "coincidence interface of Cu(111) with Ru(0001)", "note": "This cell has three times the area of our usual one for this interface, in which a defect can join its own image, so other movers' values in that one aren't strictly comparable.", "r²SCAN": -0.59, "PBEsol": -0.49, "RPBE": -0.63}, {"member": "coincidence interface of Cu(111) with Si-terminated 3C-SiC(111)", "note": "For La in place of Cu, with one Cu vacancy, at the interface: in this narrow cell it can travel through its periodic image, by a closed row of displaced atoms or by leaving a part of itself behind, which is no lone defect's route. Such forms, and the hops whose proposed paths do so, were set aside. ", "r²SCAN": -0.8, "PBEsol": -0.73, "RPBE": -0.82}, {"member": "coincidence interface of Cu(111) with Ti-terminated TiN(111)", "note": "For La in place of Cu, with one Cu vacancy, at the interface: its highest hop along [-101] moves 9 atoms at once, by 10.9 Å in all, in a cell only 8.8 Å wide, so its barrier may depend on that width. For La as an interstitial, or on a site beside an interstitial Cu atom, at the interface: in this narrow cell its displaced atoms can form a row that closes on its own image, which is no lone defect. Such forms were set aside, with the hops whose proposed paths pass them, though one such form lies 1.92 eV lower in r²SCAN, at the relaxations' settings. ", "r²SCAN": -0.93, "PBEsol": -0.85, "RPBE": -0.97}, {"member": "coincidence interface of Cu(111) with bcc Ta(110)", "r²SCAN": 0.56, "PBEsol": 0.52, "RPBE": 0.39}, {"member": "coincidence interface of Cu(111) with β-Si3N4(0001)", "note": "For La in place of Cu, with one Cu vacancy, at the interface: in this narrow cell it can travel through its periodic image, by a closed row of displaced atoms or by leaving a part of itself behind, which is no lone defect's route. Such forms, and the hops whose proposed paths do so, were set aside. For La in place of Cu, with one Cu vacancy, at the interface: at its highest point in either direction the two sides have sheared by 0.4 Å, which one defect couldn't do to a wide interface, so that barrier may depend on the cell's width.", "r²SCAN": -2.63, "PBEsol": -2.46, "RPBE": -2.41}], "agreement": {"margin": 0.05, "all methods": {"on_each_member's_sign": {"agree": 6, "disagree": 0}, "on_each_pair's_order": {"agree": 14, "disagree": 0, "too_close_to_tell": 1}}, "PBEsol against r²SCAN": {"on_each_member's_sign": {"agree": 6, "disagree": 0}, "on_each_pair's_order": {"agree": 14, "disagree": 0, "too_close_to_tell": 1}, "mean_difference": 0.0767, "mean_absolute_difference_as_percent_of_the_mean_size": 6.6, "mean_absolute_difference_in_changes_between_members_as_percent_of_their_mean_size": 5.1}, "RPBE against r²SCAN": {"on_each_member's_sign": {"agree": 6, "disagree": 0}, "on_each_pair's_order": {"agree": 14, "disagree": 0, "too_close_to_tell": 1}, "mean_difference": -0.0283, "mean_absolute_difference_as_percent_of_the_mean_size": 7.5, "mean_absolute_difference_in_changes_between_members_as_percent_of_their_mean_size": 10.1}}}]}